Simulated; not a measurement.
{"formula": "RuPd8", "space_group": "I4/mmm", "property": "Bader charges", "method": {"name": "r²SCAN, with Bader's analysis of the density", "program": "our DFT code", "known_error": "In our tests on over 100 crystals, our DFT code's and VASP's mean charges of an element differed by 0.01 e in the median, and by about 0.3 e at most, in perchlorates, where our DFT code's match a calculation with all the electrons."}, "notes": ["A Bader charge is not an oxidation state: in a salt it's usually smaller, and in an alloy it also counts how the atoms share the space.", "Our own script averages the atoms' charges, and gives any maximum of the density on a bond between two like atoms of a non-metal or metalloid to those atoms.", "Electrons between the atoms, as in an electride, count as an atom's unless the density has a maximum there.", "The remaining notes are on the crystal's structure and ground state.", "r²SCAN can give a metal moments that are too large, or that the real one lacks, and can choose the wrong order."], "caution": "The crystal's structure or ground state is in some doubt; see the notes after the results.", "values": {"mean_charges_e": {"Ru": 0.47, "Pd": -0.06}, "mean_basin_volumes_Å3": {"Ru": 14.4, "Pd": 15.0}}, "structure": {"cell": {"a": 8.308, "c": 3.902}, "sites": [["Ru", "2a", 0, 0, 0], ["Pd", "8h", 0.3357, 0.3357, 0], ["Pd", "8i", 0.3314, 0, 0]], "relaxed_in": "r²SCAN", "starting_structure": "a guess, made by putting other elements into a structure that a learned potential had relaxed, and scaling its cell"}, "ground_state": {"method": "r²SCAN", "program": "our DFT code", "energy_above_hull_meV_per_atom": 36, "magnetic_order": "ferromagnetic"}, "notes_on_the_results": {"notes": ["The remaining notes are on the crystal's structure and ground state.", "The ground state leaves out spin–orbit coupling, which is strong on Ru, and can change or remove the moments, and with them the order and any gap."]}, "run_times": {"this_property": ["Our DFT code, r²SCAN single point with Bader charges (9 atoms, 648 k-points, spin-polarised): 55 s on 4 vCPUs (AMD EPYC)."]}}